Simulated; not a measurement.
{"formula": "Cs4CaSn3Se9", "space_group": "R3", "property": "Bader charges", "method": {"name": "r²SCAN+rVV10, with Bader's analysis of the density", "program": "our DFT code", "known_error": "In our tests on over 100 crystals, our DFT code's and VASP's mean charges of an element differed by 0.01 e in the median, and by about 0.3 e at most, in perchlorates, where our DFT code's match a calculation with all the electrons."}, "notes": ["Sites are numbered by element in the order of the structure's list, and are given only where an element's atoms differ by 0.05 e or more.", "A Bader charge is not an oxidation state: in a salt it's usually smaller, and in an alloy it also counts how the atoms share the space.", "Our own script averages the atoms' charges, and gives any maximum of the density on a bond between two like atoms of a non-metal or metalloid to those atoms.", "The values leave out spin–orbit coupling.", "The remaining notes are on the crystal's structure and ground state.", "The gap in r²SCAN+rVV10 is typically 20 to 30% too narrow, by our tests."], "values": {"mean_charges_e": {"Cs": 0.8, "Ca": 1.52, "Sn": 1.25, "Se": -0.94}, "charges_of_unlike_sites_e": {"Se1": -0.82, "Se2": -1.01, "Se3": -1.0}, "mean_basin_volumes_Å3": {"Cs": 38.2, "Ca": 14.5, "Sn": 21.1, "Se": 38.3}}, "structure": {"cell": {"a": 14.34, "c": 9.689}, "sites": [["Cs", "3a", 0, 0, 0], ["Cs", "9b", 0.0017, 0.4388, 0.3158], ["Ca", "3a", 0, 0, 0.4648], ["Sn", "9b", 0.0172, 0.5752, 0.9151], ["Se", "9b", 0.0333, 0.5956, 0.6513], ["Se", "9b", 0.0311, 0.1876, 0.2983], ["Se", "9b", 0.1694, 0.1162, 0.6784]], "relaxed_in": "r²SCAN+rVV10", "starting_structure": "a guess, made by putting other elements into another crystal's structure, and relaxing or resizing it with learned potentials"}, "ground_state": {"method": "r²SCAN+rVV10", "program": "our DFT code", "energy_above_hull_meV_per_atom": 0, "magnetic_order": "none"}, "run_times": {"this_property": ["Our DFT code, r²SCAN+rVV10 single point with Bader charges (17 atoms, 80 k-points): 41 s on 16 vCPUs (Intel Xeon)."]}}